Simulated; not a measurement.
{"formula": "Tl2RaS2", "space_group": "R-3m", "property": "band gap", "method": {"name": "HSE06, without phonons or spin–orbit coupling, but for the values that name the coupling", "program": "dft", "known_error": "In our tests on 56 compounds of Tl, Pb or Bi, HSE06 without spin–orbit coupling missed the measured gap by 0.5 eV on average, and was usually too wide."}, "notes": ["The change that spin–orbit coupling makes to the gap is from HSE06 made self-consistent with it.", "In our tests on 16 gaps under 4 eV, HSE06 with the coupling was 0.2 eV narrower than measured on average, and it can be 1 eV narrower in an ionic crystal.", "Coordinates of k are in the reciprocal axes of the conventional cell.", "The remaining notes are on the crystal's structure and ground state.", "Nearly all the compounds of Ra from which the hull is built are copies of like elements' compounds, so a missing competing phase is likelier than usual."], "values": {"band_gap_eV": 2.3, "gap_type": "direct", "valence_top_at": "Γ", "conduction_bottom_at": "Γ", "least_direct_gap_eV": 2.3, "band_gap_with_spin_orbit_eV": 2.06, "least_direct_gap_with_spin_orbit_eV": 2.06}, "structure": {"cell": {"a": 4.462, "c": 27.811}, "sites": [["Tl", "6c", 0, 0, 0.2086], ["Ra", "3a", 0, 0, 0], ["S", "6c", 0, 0, 0.4028]], "relaxed_in": "r²SCAN+rVV10", "starting_structure": "a guess, made by putting other elements into another crystal's structure, with its cell estimated from like compounds, by learned potentials and a fit to DFT's volumes"}, "ground_state": {"method": "r²SCAN+rVV10", "program": "dft", "energy_above_hull_meV_per_atom": 12, "band_gap_eV": 1.95, "band_gap_with_spin_orbit_eV": 1.76, "magnetic_order": "none"}, "notes_on_the_results": {"notes": ["The conduction bands are as low at the zone-boundary point k = (0.5, 0, 0.5), to within 0.01 eV."]}, "run_times": {"this_property": ["HSE06 single point with band energies (5 atoms, 50 k-points, bands at 2 k-points): 9 s on 16 vCPUs (Intel Xeon).", "HSE06 single point (5 atoms, 32 k-points): 5 s on 16 vCPUs (Intel Xeon).", "HSE06+SOC single point (5 atoms, 32 k-points): 1.9 min on 16 vCPUs (Intel Xeon).", "Together these used 35 vCPU-minutes."]}}